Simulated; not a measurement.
{"formula": "RaHg2F8", "space_group": "I422", "property": "phonon spectrum", "method": {"name": "harmonic phonons by finite displacements in r²SCAN", "program": "Our DFT code for the forces and phonopy 4.13 for the interpolation, with our own scripts for the force constants and sums", "known_error": "In our tests of r²SCAN, 11 of 136 crystals with a measured structure had an imaginary mode, and in 7 crystals whose lowest mode was at 20i to 73i cm⁻¹, VASP's lay within 9 cm⁻¹ of it."}, "notes": ["The force constants are from frozen waves at 4 distinct wavevectors, on a superlattice that is at least 11 Å across.", "The LO–TO splitting is from Born charges and ε∞ found by perturbation theory in our DFT code with PBEsol, on the crystal as relaxed in PBEsol, so the longitudinal modes and the highest frequency are less sure than the rest.", "The optical frequencies at Γ are without the shift of the longitudinal modes.", "The zone's boundary is listed only where a wave doubles the cell.", "The dispersion's lines are in the reciprocal axes of the conventional cell, and run from Γ up to the wave that doubles the primitive cell. A point with * is interpolated, which is least sure for the lowest branches, and can make a real mode imaginary. At ζ = 0 the longitudinal modes have their shift for that direction. A mode with * that lies below the lowest calculated one may be the interpolation's own error.", "A negative frequency is an imaginary one.", "Wavevectors q are in the reciprocal axes of the conventional cell.", "The vibrations are calculated without spin–orbit coupling, which can shift them with such heavy atoms.", "The remaining notes are on the crystal's structure and ground state.", "Nearly all the compounds of Ra from which the hull is built are copies of like elements' compounds, so a missing competing phase is likelier than usual.", "With spin–orbit coupling a gap in r²SCAN is usually too narrow, so it needn't be nearer the real one than the gap without.", "r²SCAN can choose the wrong magnetic order, or give one to a crystal that really has none."], "caution": "Some of these results are doubtful; see the notes after them.", "values": {"has_imaginary_modes": true, "most_imaginary_frequency_cm-1": -20, "most_imaginary_at": "q = (0, 0, 1)", "highest_frequency_cm-1": 511, "optical_frequencies_at_gamma_cm-1": [-14, -14, 19, 68, 68, 82, 82, 98, 123, 132, 135, 145, 145, 174, 181, 193, 193, 195, 207, 217, 217, 227, 333, 333, 466, 470, 470, 475, 483, 483], "highest_longitudinal_frequency_at_gamma_cm-1": 507, "frequencies_at_zone_boundary_cm-1": {"q = (0, 0, 1)": [-20, -20, 20, 43, 43, 57, 57, 64, 73, 73, 95, 124, 137, 145, 146, 146, 172, 174, 191, 191, 201, 218, 218, 224, 227, 336, 336, 462, 472, 473, 482, 482, 511], "q = (1/2, 1/2, 0)": [18, 32, 45, 46, 48, 59, 63, 64, 68, 75, 96, 147, 148, 150, 156, 165, 173, 176, 179, 190, 202, 202, 206, 222, 223, 331, 353, 466, 469, 471, 472, 482, 498], "q = (1/2, 0, 1/2)": [21, 28, 35, 41, 54, 56, 62, 68, 72, 75, 96, 125, 130, 155, 156, 157, 164, 177, 181, 195, 204, 209, 214, 227, 229, 336, 342, 460, 464, 472, 478, 494, 500]}, "dispersion_cm-1": {"(ζ, 0, 0)": {"ζ = 0": [-14, -13, 0, 0, 0, 19, 68, 74, 82, 92, 98, 123, 132, 135, 145, 153, 174, 181, 193, 195, 206, 207, 217, 227, 229, 333, 336, 466, 470, 471, 475, 483, 507], "ζ = 1/2*": [25, 30, 33, 45, 48, 56, 59, 70, 73, 77, 95, 127, 128, 154, 156, 157, 165, 177, 181, 196, 203, 209, 214, 225, 232, 331, 345, 460, 464, 472, 479, 493, 501], "ζ = 1": [-20, -20, 20, 43, 43, 57, 57, 64, 73, 73, 95, 124, 137, 145, 146, 146, 172, 174, 191, 191, 201, 218, 218, 224, 227, 336, 336, 462, 472, 473, 482, 482, 511]}, "(ζ, ζ, 0)": {"ζ = 0": [-14, -13, 0, 0, 0, 19, 68, 74, 82, 92, 98, 123, 132, 135, 145, 153, 174, 181, 193, 195, 206, 207, 217, 227, 229, 333, 336, 466, 470, 471, 475, 483, 507], "ζ = 1/4*": [13, 22, 35, 37, 41, 45, 63, 68, 76, 82, 97, 126, 138, 140, 156, 160, 172, 175, 189, 196, 196, 208, 217, 223, 228, 331, 344, 465, 470, 472, 472, 483, 505], "ζ = 1/2": [18, 32, 45, 46, 48, 59, 63, 64, 68, 75, 96, 147, 148, 150, 156, 165, 173, 176, 179, 190, 202, 202, 206, 222, 223, 331, 353, 466, 469, 471, 472, 482, 498]}, "(0, 0, ζ)": {"ζ = 0": [-14, -14, 0, 0, 0, 19, 68, 68, 82, 82, 109, 123, 135, 143, 145, 145, 174, 181, 193, 193, 195, 217, 217, 219, 227, 333, 333, 466, 470, 475, 483, 483, 501], "ζ = 1/2*": [-23, -15, 20, 20, 33, 42, 65, 67, 72, 80, 104, 124, 136, 144, 145, 146, 173, 177, 192, 192, 198, 217, 218, 221, 227, 332, 337, 463, 470, 474, 481, 484, 506], "ζ = 1": [-20, -20, 20, 43, 43, 57, 57, 64, 73, 73, 95, 124, 137, 145, 146, 146, 172, 174, 191, 191, 201, 218, 218, 224, 227, 336, 336, 462, 472, 473, 482, 482, 511]}}, "density_of_states": {"bin_width_cm-1": 40, "percent_of_modes": [11, 18, 4, 14, 14, 15, 0, 0, 6, 0, 0, 11, 7], "percent_imaginary": 0.6}, "mean_frequency_cm-1": null, "zero_point_energy_meV_per_atom": null, "vibrational_entropy_J_per_K_mol_atoms": null, "isochoric_heat_capacity_J_per_K_mol_atoms": null}, "structure": {"cell": {"a": 5.682, "c": 12.913}, "sites": [["Ra", "2a", 0, 0, 0], ["Hg", "4d", 0, 0.5, 0.25], ["F", "16k", 0.1856, 0.3069, 0.8566]], "relaxed_in": "r²SCAN", "starting_structure": "a guess, made by putting other elements into another crystal's structure, with its cell estimated from like compounds, by learned potentials and a fit to DFT's volumes"}, "ground_state": {"method": "r²SCAN", "program": "our DFT code", "energy_above_hull_meV_per_atom": 22, "magnetic_order": "antiferromagnetic"}, "notes_on_the_results": {"notes": ["There are imaginary modes at 2 of the 4 wavevectors that were calculated. The lowest calculated mode is 20i cm⁻¹ at the zone-boundary point q = (0, 0, 1). It has 67% of its kinetic energy on F and 25% on Hg. F moves furthest. So the crystal would probably distort at 0 K, unless zero-point motion prevents it. Heat can make such a structure stable, which harmonic phonons can't show.", "The sums over the modes don't count as values, since they need every mode to be real. With every imaginary mode, which is 0.6% of all, taken as a real one of the same size, the sums over the zone give a mean frequency of 202 cm⁻¹, a zero-point energy of 37.5 meV per atom, and at 298 K an entropy of 35.9 and a heat capacity of 22.4 J/(K·mol of atoms). The lowest gap in the spectrum runs from 109 to 123 cm⁻¹.", "The forces are those of its calculated antiferromagnetic order at 0 K.", "The remaining notes are on the crystal's structure and ground state.", "At its size, the gap in r²SCAN is typically 20 to 40% too narrow, by our tests, and can be under half the real one."]}, "run_times": {"this_property": ["Our DFT code, r²SCAN single point (22 atoms, 64 k-points, spin-polarised): 1.8 min on 4 vCPUs (Intel Xeon).", "Our DFT code, r²SCAN single point, 41 runs (spin-polarised): from 65 s (22 atoms, 64 k-points) to 4.8 min (44 atoms, 32 k-points) on 16 vCPUs (Intel Xeon), summing to 1.9 h.", "Our DFT code, PBEsol single point, 3 runs (22 atoms, spin-polarised): from 33 s (32 k-points) to 64 s (128 k-points) on 4 vCPUs (Intel Xeon), summing to 2.6 min.", "Our DFT code, PBEsol relaxation (22 atoms, 75 k-points, spin-polarised, 7 steps): 77 s on 16 vCPUs (Intel Xeon).", "Our DFT code, PBEsol single point with band energies, 2 runs (22 atoms, 100 k-points, spin-polarised): 57 s (bands at 31 k-points) and 80 s (bands at 59 k-points) on 16 vCPUs (Intel Xeon).", "Our DFT code, PBEsol DFPT permittivity and Born charges with their ground state (22 atoms, 100 k-points, 400-point k-mesh for the field's response in a reduced basis, spin-polarised): 7.1 min on 32 vCPUs (Intel Xeon).", "phonopy, phonon spectrum and thermal properties from given force constants (11 atoms): 3 s on 4 vCPUs (AMD EPYC).", "phonopy, phonon density of states from given force constants (11 atoms): 3 s on 4 vCPUs (AMD EPYC).", "phonopy, phonon dispersion from given force constants (11 atoms): 2 s on 4 vCPUs (AMD EPYC).", "Together these used 36 vCPU-hours."]}}